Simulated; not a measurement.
{"property": "nucleation of a metal on a surface: a small cluster, flat against heaped", "metal": "Ir", "atoms": 2, "substrate": "α-cristobalite SiO₂(101) with 4.9 Si–CH₃ per nm²", "series": ["Ir clusters on α-cristobalite SiO₂(101) with 4.9 Si–CH₃ per nm², by the number of atoms", "Clusters of 2 atoms on α-cristobalite SiO₂(101) with 4.9 Si–CH₃ per nm², by the metal", "Clusters of 2 Ir atoms, by the substrate"], "slab": "The slab was cut from the bulk crystal, with two sheets of tetrahedra. Its lowest layers are held at the bulk's places, and their cut bonds are capped with H. Its top was annealed with the learned potential PET-MAD-S 1.6, and r²SCAN+rVV10 then chose among several forms. Its cell has 128 atoms.", "method": "Plane-wave PAW DFT, with a dipole correction, a 2×2 k-mesh and 0.03 eV of Gaussian smearing, from which the energies are extrapolated to none. r²SCAN+rVV10 (cutoff 570 eV) chose the structures. PBEsol (510 eV) and rev-vdW-DF2 (510 eV) relaxed those again wherever they give a value, with no wider search. All are on r²SCAN+rVV10's lattice. HSE06+D3(BJ) (510 eV) gives single points on r²SCAN+rVV10's structures. In the DFT code each final energy had a search for lower electronic states with collinear spins, which doesn't try every magnetic order. There is no spin–orbit, zero-point or thermal term, and no vibrations were calculated. The free atom is in each method's lowest state, which needn't be the real atom's.", "search": "The learned potentials PET-MAD-S v1.6.0 and PET-OMat-S v1.0.0 (with D3) and a third one relaxed 350 random, grown and altered starts, and any that split or came within 4.3 Å of its periodic image was dropped. r²SCAN+rVV10 at 450 eV on a 1×1 k-mesh shifted off Γ began to relax 17 of their low structures, and went on with 8, of which 4 had the full settings. A potential also chose some of the relaxations' steps, but every structure here ends on DFT's own forces (at most 0.06 eV/Å, or 0.08 in the other relaxed methods).", "definitions": "A cluster is heaped if an atom sits on top of others, or stands over 1.2 Å above one and clearly further from the slab, so an upright one counts. Any other is called flat, and can be tilted, puckered or even three-dimensional. Either may be a saddle. One under which a bond of the slab has parted counts apart, as reacted. Reactions, alloying and defects weren't searched for. But for their difference, the energies are of the lower of flat and heaped, and a positive binding is a gain.", "known_errors": "This method missed our own marks against measurements. In r²SCAN+rVV10, dimers' binding on metals had a median error of 47% (0.09 eV; always guessing the measured median gives 34%), too strong in 6 of 14, with the right sign in 10 of 11 changes over 0.1 eV. Lone atoms' binding, nearly all on metals, had a median error of 26% (0.53 eV; always guessing the measured median gives 15%), too strong in 21 of 26, with the right sign in 48 of 62 changes over 0.1 eV. Whether the flat cluster of six is the lower gave the observed wetting in 50 of 59 pairs, and wrongly said 'wets' in 9 and 'does not wet' in 0, while guessing that metals alone are wetted gets 50. No nitride, silica or passivated face was among these. A search of twice the effort from another seed, on 25 random pairs of this sort, ended over 0.1 eV lower for 8 of 129 structures and as much higher for 1 (by at most 1.2 eV, or 11% of that one's binding against free atoms). It found 6 forms that the first hadn't, and missed 3. With a denser mesh (and a metal one layer thicker) or a wider sheet, the binding per atom of 12 clusters of four against free atoms moved by at most 0.09 eV (2%). Heaped less flat moved by at most 0.11 eV (10% of its mean size), but for one case whose new search missed the lowest heap, by 2.0 eV.", "doubts": ["Some of these results are doubtful; see the notes after them."], "note": "Its flat form's atoms differ in height by 0.9 Å, so that form isn't a level layer.", "energies_eV": {"heaped less flat, for the whole cluster (positive if flat is lower)": {"r²SCAN+rVV10": -0.37, "PBEsol": -0.23, "rev-vdW-DF2": -0.3, "HSE06+D3(BJ)": -0.31}, "binding per atom, against lone adatoms": {"r²SCAN+rVV10": 2.0, "PBEsol": 2.62, "rev-vdW-DF2": 2.43, "HSE06+D3(BJ)": 1.74}, "binding of the last atom, against a lone adatom": {"r²SCAN+rVV10": 3.99, "PBEsol": 5.23, "rev-vdW-DF2": 4.86, "HSE06+D3(BJ)": 3.48}, "energy per atom over the bulk metal": {"r²SCAN+rVV10": 4.95, "PBEsol": 5.22, "rev-vdW-DF2": 4.82}, "binding per atom, against free atoms": {"r²SCAN+rVV10": 2.63, "PBEsol": 3.16, "rev-vdW-DF2": 2.89, "HSE06+D3(BJ)": 2.31}}, "agreement_on_the_sign": {"heaped less flat, for the whole cluster (positive if flat is lower)": "all 4 methods agree", "binding per atom, against lone adatoms": "all 4 methods agree"}, "reacted_over_the_lowest_intact_in_r²SCAN+rVV10_eV": -2.25, "structures_in_r²SCAN+rVV10": {"surface_cell_ang": [[12.86, 0.0], [-2.05, 12.69]], "flat": {"shape": "a line", "raised_atoms": 0, "distances_between_neighbours_ang": [2.22], "each_atom's_nearest_in_the_slab_ang": ["H 2.69, H 2.99", "H 1.98, H 2.21, C 2.47"], "heights_over_the_clean_slab's_highest_atom_but_H_ang": [1.94, 1.08], "largest_move_of_a_slab_atom_but_H_ang": 0.12, "bader_charge_e": 0.0, "atoms'_Hirshfeld_moments_muB": [2.2, 1.7], "moment_of_the_cell_muB": 4.0, "highest_filled_and_lowest_empty_level_on_the_mesh_from_the_vacuum_eV": [-4.65, -3.83], "binding_within_the_cluster_lifted_off_and_frozen_eV": 4.1, "binding_of_that_frozen_cluster_to_the_slab_eV": 0.79, "distance_to_its_periodic_image_ang": 10.8, "atoms_from_its_middle_ang": ["Ir 1.02 -0.05 0.43", "Ir -1.02 0.05 -0.43"], "nearest_slab_atoms_ang": ["H -2.46 -0.89 -1.42", "H -3.07 0.78 -0.83", "C -3.24 -0.07 -1.53", "H 1.88 1.83 -1.29", "H 0.14 -2.63 -0.81", "H -4.16 -0.56 -1.21", "O -1.86 1.52 -3.27"]}, "heaped": {"shape": "a line", "raised_atoms": 1, "distances_between_neighbours_ang": [2.21], "each_atom's_nearest_in_the_slab_ang": ["O 2.23", "H 3.23"], "heights_over_the_clean_slab's_highest_atom_but_H_ang": [0.39, 2.44], "largest_move_of_a_slab_atom_but_H_ang": 0.16, "bader_charge_e": -0.03, "atoms'_Hirshfeld_moments_muB": [1.7, 2.2], "moment_of_the_cell_muB": 4.0, "highest_filled_and_lowest_empty_level_on_the_mesh_from_the_vacuum_eV": [-4.35, -3.55], "binding_within_the_cluster_lifted_off_and_frozen_eV": 4.11, "binding_of_that_frozen_cluster_to_the_slab_eV": 1.15, "distance_to_its_periodic_image_ang": 12.5, "atoms_from_its_middle_ang": ["Ir -0.26 -0.33 -1.02", "Ir 0.26 0.33 1.02"], "nearest_slab_atoms_ang": ["O -0.73 -1.00 -3.10", "H -0.80 2.42 -1.21", "H -2.60 -2.07 -0.75", "H 2.46 0.69 -1.69", "H -1.34 -3.25 -1.16", "Si 0.27 -0.26 -4.19", "C -2.27 -2.79 -1.51", "O 0.39 1.28 -3.77", "Si -2.05 -2.02 -3.16", "H 3.07 -0.88 -1.20"]}, "reacted": {"shape": "a line", "distances_between_neighbours_ang": [2.38], "each_atom's_nearest_in_the_slab_ang": ["H 1.53, C 1.99", "C 1.99, H 2.15, Si 2.26"], "heights_over_the_clean_slab's_highest_atom_but_H_ang": [0.73, 0.33], "slab_bonds_parted": {"C–H": 1, "C–Si": 1}, "largest_move_of_a_slab_atom_but_H_ang": 1.63, "bader_charge_e": -0.32, "atoms'_Hirshfeld_moments_muB": [0.0, 0.0], "moment_of_the_cell_muB": 0.0, "highest_filled_and_lowest_empty_level_on_the_mesh_from_the_vacuum_eV": [-4.77, -3.53], "distance_to_its_periodic_image_ang": 10.6, "atoms_from_its_middle_ang": ["Ir -0.49 1.07 0.20", "Ir 0.49 -1.07 -0.20"], "nearest_slab_atoms_ang": ["H 0.57 1.85 -0.58", "C 2.23 -1.18 0.75", "C -2.23 1.80 -0.44", "H -1.43 -1.95 -0.59", "Si 1.39 -0.65 -2.23", "H -2.21 2.68 0.25", "H 2.49 -2.24 0.56", "H 2.09 -1.03 1.82", "H -3.07 1.16 -0.15", "H 3.04 -0.55 0.37", "O 0.31 0.31 -2.98", "H 0.47 -4.07 -1.05", "C -2.46 -1.93 -1.02", "Si -2.25 2.43 -2.19", "H -2.87 -0.93 -0.90", "O 2.80 0.18 -2.21", "O 1.60 -1.95 -3.20"]}}, "states_in_HSE06+D3(BJ)": {"flat": {"moment_of_the_cell_muB": 4.0, "highest_filled_and_lowest_empty_level_on_the_mesh_from_the_vacuum_eV": [-5.14, -3.21]}, "heaped": {"moment_of_the_cell_muB": 4.0, "highest_filled_and_lowest_empty_level_on_the_mesh_from_the_vacuum_eV": [-4.88, -2.95]}, "clean slab": {"band_edges_from_the_vacuum_on_a_2x2_mesh_through_Gamma_eV": [-8.12, -0.72]}, "D3's_part_of_heaped_less_flat_which_can_jump_with_coordination_eV": -0.01}, "lone_adatom": {"binding_against_the_free_atom_eV": {"r²SCAN+rVV10": 0.63, "PBEsol": 0.54, "rev-vdW-DF2": 0.46, "HSE06+D3(BJ)": 0.57}, "in_r²SCAN+rVV10": {"each_atom's_nearest_in_the_slab_ang": ["O 2.36"], "heights_over_the_clean_slab's_highest_atom_but_H_ang": [0.51], "largest_move_of_a_slab_atom_but_H_ang": 0.15, "bader_charge_e": -0.02, "atoms'_Hirshfeld_moments_muB": [2.8], "moment_of_the_cell_muB": 3.0, "highest_filled_and_lowest_empty_level_on_the_mesh_from_the_vacuum_eV": [-4.83, -3.32]}}, "free_atom's_unpaired_electrons": {"r²SCAN+rVV10": 3.0, "PBEsol": 3.0, "rev-vdW-DF2": 3.0, "HSE06+D3(BJ)": 3.0}, "bulk_metal_cohesive_energy_eV": {"r²SCAN+rVV10": 7.58, "PBEsol": 8.38, "rev-vdW-DF2": 7.71}, "clean_slab_in_r²SCAN+rVV10": {"band_edges_from_the_vacuum_on_a_2x2_mesh_through_Gamma_eV": [-7.33, -0.64]}, "notes_on_the_results": {"doubts": ["With 1 and 2 Ir a reacted structure lies lower in r²SCAN+rVV10, so the intact ones that the energies use are only metastable."]}, "run_times": ["relaxations with a learned potential, and not DFT, 5 runs (129 to 130 atoms): 1 to 10 s each on one shared H100.", "search for a cluster's structures on the learned potential PET-MAD-S v1.6.0, 2 runs (129 to 130 atoms): 747 to 1,026 s each on 8 vCPUs (AMD EPYC, Intel Xeon).", "search for a cluster's structures on the learned potential PET-OMat-S v1.0.0, 2 runs (129 to 130 atoms): 744 to 943 s each on 8 vCPUs (AMD EPYC, Intel Xeon).", "r²SCAN+rVV10 points of a first look at a cluster (first steps chosen on PET-MAD-S v1.6.0, corrected to them), in the DFT code, 6 runs (129 to 130 atoms): 246 to 1,059 s each on 8 vCPUs (AMD EPYC 9755, Intel Xeon).", "r²SCAN+rVV10 points of a first look at a cluster (first steps chosen on PET-OMat-S v1.0.0, corrected to them), in the DFT code, 13 runs (129 to 130 atoms): 311 to 2,000 s each on 8 vCPUs (AMD EPYC, AMD EPYC 9755, Intel Xeon).", "r²SCAN+rVV10 points of a first look at a cluster, in the DFT code, 10 runs (129 to 130 atoms): 367 to 1,815 s each on 8 vCPUs (AMD EPYC, AMD EPYC 9755, Intel Xeon).", "r²SCAN+rVV10 points that relax a cluster (first steps chosen on PET-OMat-S v1.0.0, corrected to them), in the DFT code, 4 runs (130 atoms): 1,463 to 3,012 s each on 8 vCPUs (AMD EPYC 9755, Intel Xeon).", "r²SCAN+rVV10 points that relax a cluster (first steps chosen on PET-MAD-S v1.6.0, corrected to them), in the DFT code, 3 runs (129 to 130 atoms): 313 to 857 s each on 8 vCPUs (Intel Xeon).", "r²SCAN+rVV10 points that relax a cluster, in the DFT code, 4 runs (129 to 130 atoms): 233 to 1,434 s each on 8 vCPUs (AMD EPYC, Intel Xeon).", "r²SCAN+rVV10 points that relax a cluster, with the search for lower states (first steps chosen on PET-OMat-S v1.0.0, corrected to them), in the DFT code (130 atoms): 2,232 s on 16 vCPUs (Intel Xeon 6975P-C).", "r²SCAN+rVV10 points that relax a cluster, with the search for lower states, in the DFT code, 3 runs (129 to 130 atoms): 801 to 1,238 s each on 16 vCPUs (AMD EPYC 9755, Intel Xeon, Intel Xeon 6975P-C).", "r²SCAN+rVV10 points that relax a cluster, with the search for lower states (first steps chosen on PET-MAD-S v1.6.0, corrected to them), in the DFT code, 2 runs (129 to 130 atoms): 578 to 842 s each on 16 vCPUs (Intel Xeon, Intel Xeon 6975P-C).", "PBEsol points that relax a cluster, with the search for lower states (first steps chosen on PET-OMat-S v1.0.0, corrected to them), in the DFT code (130 atoms): 247 s on 16 vCPUs (AMD EPYC).", "rev-vdW-DF2 points that relax a cluster, with the search for lower states (first steps chosen on PET-OMat-S v1.0.0, corrected to them), in the DFT code (130 atoms): 1,052 s on 16 vCPUs (Intel Xeon 6975P-C).", "HSE06+D3(BJ) single point of a cluster on its slab, with the search for lower states, in the DFT code, 3 runs (129 to 130 atoms): 4,378 to 8,614 s each on 32 vCPUs (AMD EPYC, AMD EPYC 9755).", "r²SCAN+rVV10 single points of a cluster lifted off its slab, with the search for lower states, in the DFT code, 2 runs (2 atoms): 74 to 116 s each on 8 vCPUs (AMD EPYC).", "PBEsol points that relax a cluster, with the search for lower states, in the DFT code, 2 runs (129 to 130 atoms): 185 to 534 s each on 16 vCPUs (AMD EPYC, Intel Xeon).", "rev-vdW-DF2 points that relax a cluster, with the search for lower states, in the DFT code, 2 runs (129 to 130 atoms): 248 to 402 s each on 16 vCPUs (AMD EPYC).", "r²SCAN+rVV10 relaxation of a clean slab (128 atoms): 196 s on 16 vCPUs (AMD EPYC 9R45).", "test of whether clusters break a slab's bonds, on the learned potential PET-MAD-S v1.6.0 (132 atoms): 380 s on 4 vCPUs (AMD EPYC).", "test of whether clusters break a slab's bonds, on the learned potential PET-OMat-S v1.0.0 (132 atoms): 392 s on 4 vCPUs (AMD EPYC).", "drawing of a cluster's random starts, 14 runs (129 to 134 atoms): 3 to 4 s each on 4 vCPUs (AMD EPYC, Intel Xeon).", "PBEsol relaxation of a clean slab, 2 runs (128 atoms): 65 to 355 s each on 16 vCPUs (Intel Xeon).", "rev-vdW-DF2 relaxation of a clean slab, 2 runs (128 atoms): 61 to 260 s each on 16 vCPUs (AMD EPYC 9R45, Intel Xeon 6975P-C).", "r²SCAN+rVV10 single point of a clean slab, with the search for lower states, in the DFT code (128 atoms): 211 s on 16 vCPUs (Intel Xeon).", "r²SCAN+rVV10 states of a free atom in the DFT code (1 atoms): 242 s on 8 vCPUs (AMD EPYC).", "r²SCAN+rVV10 relaxation of a bulk metal in the DFT code (1 atoms): 12 s on 8 vCPUs (AMD EPYC).", "r²SCAN+rVV10 single point of a clean slab, for its band edges, in the DFT code (128 atoms): 27 s on 32 vCPUs (AMD EPYC).", "PBEsol single point of a clean slab, with the search for lower states, in the DFT code (128 atoms): 131 s on 16 vCPUs (Intel Xeon).", "PBEsol states of a free atom in the DFT code (1 atoms): 33 s on 8 vCPUs (AMD EPYC).", "PBEsol relaxation of a bulk metal in the DFT code (1 atoms): 8 s on 8 vCPUs (AMD EPYC).", "rev-vdW-DF2 single point of a clean slab, with the search for lower states, in the DFT code (128 atoms): 150 s on 16 vCPUs (Intel Xeon 6975P-C).", "rev-vdW-DF2 states of a free atom in the DFT code (1 atoms): 81 s on 8 vCPUs (AMD EPYC).", "rev-vdW-DF2 relaxation of a bulk metal in the DFT code (1 atoms): 10 s on 8 vCPUs (AMD EPYC).", "HSE06+D3(BJ) single point of a clean slab, with the search for lower states, in the DFT code (128 atoms): 1,449 s on 32 vCPUs (Intel Xeon).", "HSE06+D3(BJ) states of a free atom in the DFT code (1 atoms): 86 s on 8 vCPUs (AMD EPYC).", "HSE06+D3(BJ) single point of a clean slab, for its band edges, in the DFT code (128 atoms): 167 s on 32 vCPUs (AMD EPYC)."]}